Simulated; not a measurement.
{"series": "Ordered monolayers: R–PO(OH)₂ → RPO₃H* + H*; bare MgO(100); 3.25 molecules per nm²", "what_changes": "the tail", "about": "These values are gathered from the members' own records, and the series may have further members that aren't given here. A pair of members is compared in the methods that have both. The methods disagree on it if two put it in opposite orders, each by more than any stated margin, and it's otherwise too close to tell if one is within that margin. Signs are counted likewise. A percentage is null where the mean size is within the margin. Agreement between methods doesn't show that they're right.", "quantities": [{"quantity": "the energy of the equation, per molecule, in eV", "methods_and_checks": ["Plane-wave PAW DFT in VASP 6.6.1, at 0 K with no vibrations. rev-vdW-DF2 relaxed the structures, and r²SCAN+rVV10, optB88-vdW and BEEF-vdW are single points on those. These calculations missed our marks against measured monolayers, as their changes of work function are off by 69 to 87%, mostly too negative, and their energies are unchecked. A second, harder search of 55 random layers found a packing over 0.1 eV lower for 3 of them, by up to 0.3 eV (16%). It moved their changes of work function, which depend strongly on the packing, by about 0.14 eV (12%) on average, and by up to 1.6 eV."], "members": [{"member": "R = butyl", "rev-vdW-DF2": -2.54, "r²SCAN+rVV10": -2.81, "optB88-vdW": -2.83, "BEEF-vdW": -2.2}, {"member": "R = phenyl", "rev-vdW-DF2": -2.5, "r²SCAN+rVV10": -2.79, "optB88-vdW": -2.79, "BEEF-vdW": -2.23}, {"member": "R = octyl", "rev-vdW-DF2": -2.81, "r²SCAN+rVV10": -3.07, "optB88-vdW": -3.22, "BEEF-vdW": -2.43}, {"member": "R = 1H,1H,2H,2H-perfluorodecyl", "rev-vdW-DF2": -2.87, "r²SCAN+rVV10": -3.24, "optB88-vdW": -3.47, "BEEF-vdW": -2.81}, {"member": "R = dodecyl", "rev-vdW-DF2": -3.08, "r²SCAN+rVV10": -3.31, "optB88-vdW": -3.63, "BEEF-vdW": -2.7}], "agreement": {"margin": 0.1, "all methods": {"on_each_member's_sign": {"agree": 5, "disagree": 0}, "on_each_pair's_order": {"agree": 7, "disagree": 1, "too_close_to_tell": 2}}, "r²SCAN+rVV10 against rev-vdW-DF2": {"on_each_member's_sign": {"agree": 5, "disagree": 0}, "on_each_pair's_order": {"agree": 7, "disagree": 0, "too_close_to_tell": 3}, "mean_difference": -0.284, "mean_absolute_difference_as_percent_of_the_mean_size": 10.3, "mean_absolute_difference_in_changes_between_members_as_percent_of_their_mean_size": 20.8}, "optB88-vdW against rev-vdW-DF2": {"on_each_member's_sign": {"agree": 5, "disagree": 0}, "on_each_pair's_order": {"agree": 8, "disagree": 0, "too_close_to_tell": 2}, "mean_difference": -0.428, "mean_absolute_difference_as_percent_of_the_mean_size": 15.5, "mean_absolute_difference_in_changes_between_members_as_percent_of_their_mean_size": 59.1}, "BEEF-vdW against rev-vdW-DF2": {"on_each_member's_sign": {"agree": 5, "disagree": 0}, "on_each_pair's_order": {"agree": 7, "disagree": 1, "too_close_to_tell": 2}, "mean_difference": 0.286, "mean_absolute_difference_as_percent_of_the_mean_size": 10.4, "mean_absolute_difference_in_changes_between_members_as_percent_of_their_mean_size": 50.3}}}, {"quantity": "the change of work function, in eV", "methods_and_checks": ["Plane-wave PAW DFT in VASP 6.6.1, at 0 K with no vibrations. rev-vdW-DF2 relaxed the structures, and r²SCAN+rVV10, optB88-vdW and BEEF-vdW are single points on those. These calculations missed our marks against measured monolayers, as their changes of work function are off by 69 to 87%, mostly too negative, and their energies are unchecked. A second, harder search of 55 random layers found a packing over 0.1 eV lower for 3 of them, by up to 0.3 eV (16%). It moved their changes of work function, which depend strongly on the packing, by about 0.14 eV (12%) on average, and by up to 1.6 eV."], "members": [{"member": "R = butyl", "rev-vdW-DF2": 0.99, "r²SCAN+rVV10": 1.09, "optB88-vdW": 1.0, "BEEF-vdW": 1.1}, {"member": "R = phenyl", "rev-vdW-DF2": 0.33, "r²SCAN+rVV10": 0.42, "optB88-vdW": 0.34, "BEEF-vdW": 0.44}, {"member": "R = octyl", "rev-vdW-DF2": 0.98, "r²SCAN+rVV10": 1.08, "optB88-vdW": 0.99, "BEEF-vdW": 1.07}, {"member": "R = 1H,1H,2H,2H-perfluorodecyl", "rev-vdW-DF2": 2.61, "r²SCAN+rVV10": 2.73, "optB88-vdW": 2.63, "BEEF-vdW": 2.73}, {"member": "R = dodecyl", "rev-vdW-DF2": 1.05, "r²SCAN+rVV10": 1.14, "optB88-vdW": 1.06, "BEEF-vdW": 1.14}], "agreement": {"margin": 0.3, "all methods": {"on_each_member's_sign": {"agree": 5, "disagree": 0}, "on_each_pair's_order": {"agree": 7, "disagree": 0, "too_close_to_tell": 3}}, "r²SCAN+rVV10 against rev-vdW-DF2": {"on_each_member's_sign": {"agree": 5, "disagree": 0}, "on_each_pair's_order": {"agree": 7, "disagree": 0, "too_close_to_tell": 3}, "mean_difference": 0.1, "mean_absolute_difference_as_percent_of_the_mean_size": 8.4, "mean_absolute_difference_in_changes_between_members_as_percent_of_their_mean_size": 1.5}, "optB88-vdW against rev-vdW-DF2": {"on_each_member's_sign": {"agree": 5, "disagree": 0}, "on_each_pair's_order": {"agree": 7, "disagree": 0, "too_close_to_tell": 3}, "mean_difference": 0.012, "mean_absolute_difference_as_percent_of_the_mean_size": 1.0, "mean_absolute_difference_in_changes_between_members_as_percent_of_their_mean_size": 0.4}, "BEEF-vdW against rev-vdW-DF2": {"on_each_member's_sign": {"agree": 5, "disagree": 0}, "on_each_pair's_order": {"agree": 7, "disagree": 0, "too_close_to_tell": 3}, "mean_difference": 0.104, "mean_absolute_difference_as_percent_of_the_mean_size": 8.7, "mean_absolute_difference_in_changes_between_members_as_percent_of_their_mean_size": 1.7}}}]}